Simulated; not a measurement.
{"reaction": "Ru(C2H5)Cp(CO)2 + B(OH)(OSiH3)2 → Ru(OB(OSiH3)2)Cp(CO)2 + C2H6", "site": "B(OH)(OSiH3)2 stands for boron's hydroxyl. The surface is silica.", "what": "Exchange. It breaks Ru–C and H–O, and makes Ru–O and H–C.", "abbreviations": {"Cp": "cyclopentadienyl, C5H5"}, "about": "In area-selective deposition, unwanted growth often starts at a few sites or flaws of the surface that should stay bare. This is one first reaction at such a site, of a precursor, a fragment of one, an inhibitor, a co-reactant or a by-product. The second reactant is a small molecule that stands for one site of a surface, and its other groups only cap the bonds that would go on into the solid. It's free in the gas, so it lacks the solid's stiffness, crowding and neighbouring sites, and a cap that bends round and binds can set a value or a trend. Each molecule is taken as a monomer, though some dimerise, as many of Al's do. The entropies and rates are those of two free molecules, so they don't give a chance of sticking to a surface. The reaction was listed by rule, so the same pair may react faster in another way, and its molecules may never have been made. A complex may be held by a cap, and needn't be the lowest. Formulas show which atoms were joined at the start, and no multiple bonds.", "method": {"program": "PySCF 2.15.1, in Gaussian basis sets with density fitting. Elements beyond Kr have scalar-relativistic core potentials, and lighter ones no relativity.", "search": "The learned potential OrbMol-v2 searched each molecule's shapes, conformers and spins. It sought the path from random guesses with the bonds half made, and by drawing the free molecules together, and followed each saddle down on both sides. Isomers of one complex are taken to interconvert freely.", "structures": "The lowest few forms of each molecule and the lowest path's saddles were relaxed in ωB97X-D3(BJ), in def2-TZVP with def2-SVP on C and H. So were that path's intermediates, and the reactants' complex and the deepest one where the potential binds them by over 34 kJ/mol, in one whole spin. That functional also gave the harmonic vibrations (by finite differences), the dipoles, the Mayer bond orders and the Hirshfeld charges, whose free atoms are spherical, spin-restricted Hartree–Fock ones.", "energies": "Single points on those structures in def2-TZVPD, with no counterpoise correction. ωB97M-V is the main method, and each molecule has the spin that is lowest in it. Open shells are unrestricted, and so is a singlet saddle, pair's complex or molecule with a partly filled d shell, where ωB97X-D3(BJ) finds that lower. Those states were tested for stability only in that functional, from which the others start. The d⁰ molecules of Cr, Ru and Os were tested too, unless a doubt says otherwise, but are taken as open shells only where all four functionals prefer that by 8 kJ/mol or more, since exact exchange favours it. Other singlet molecules are restricted and untested. r²SCAN has no exact exchange, and usually puts barriers too low. Spin–orbit coupling is left out, but for the levels of free O, OH and halogen atoms, which are from separate first-order PBE0 runs in our DFT code.", "thermal_terms": "Ideal gases at 1 bar, of rigid rotors with unscaled harmonic vibrations, each in one conformer. The entropy of modes under about 100 cm⁻¹ is damped by Grimme's formula. All the methods share these terms.", "rates": "Transition-state theory from the free reactants over each saddle, with Eckart's tunnelling. That is in series with their meeting, as hard spheres 5 Å across, and with the products' parting, by detailed balance with such a meeting (or for a single product, with its falling apart at kT/h). They're forward rates, in the limit of high pressure, with any complex in a steady state. An error of 10 kJ/mol changes one eightfold at 300 °C. The shared entropies' error can be tenfold too, and isn't in the spread."}, "known_errors": ["Against measurements on small molecules, ωB97M-V missed three of our five marks. Its reaction enthalpies are off by 7 kJ/mol on average (8%) in 27 cases with no transition metal, which passed, and by 20 (24%) in 14 with one, which missed. Its 16 rates of abstraction are off threefold on average, which passed. Its 12 other rates are off twentyfold, and their changes between like cases by 106%, which missed. The worst are its only two of transition metals: Ti(NMe2)4 with NH3 is ten million times too slow, for no known reason, and Fe(CO)4 with H2, which changes spin, 20,000 times too fast. Its 20 activation energies are off by 7 kJ/mol (42%), which missed. In that order CCSD(T), which lacks that Ti case, is off by 6%, 16%, elevenfold, eightfold and 21%. Four more cases have no calculated rate. Nearly all the rates are of silanes and germanes, and none is of Mo, W, Ru, Rh or Ir, nor of an exchange between centres, a silylation, an addition to an oxo or a transfer of O.", "DFT refines only the potential's lowest saddle for a stage, unless that fails. ", "No site's model was checked against a measurement on a surface. So a small difference between two sites may be chance."], "molecules": {"Ru(C2H5)Cp(CO)2": {"spin": "singlet", "reacting_bonds": ["Ru–C 2.13 Å, order 0.91"], "charges_e": ["Ru +0.33"], "dipole_D": 2.94, "symmetry_number": 1}, "B(OH)(OSiH3)2": {"spin": "singlet", "reacting_bonds": ["H–O 0.96 Å, order 0.91"], "dipole_D": 0.68, "symmetry_number": 1}, "Ru(OB(OSiH3)2)Cp(CO)2": {"spin": "singlet", "reacting_bonds": ["Ru–O 2.04 Å, order 0.55"], "charges_e": ["Ru +0.41"], "dipole_D": 5.93, "symmetry_number": 1}, "C2H6": {"spin": "singlet", "reacting_bonds": ["H–C 1.10 Å, order 0.98"], "dipole_D": 0.0, "symmetry_number": 6}}, "reaction_enthalpy_at_298_K_kJ_mol": {"ωB97M-V": -24.6, "PW6B95-D3(BJ)": -24.1, "PBE0-D3(BJ)": -12.2, "r²SCAN-D4": -20.6, "range": "12.4 kJ/mol, 61% of their mean size", "signs": "agree"}, "of_which_zero_point_kJ_mol": -3.4, "reaction_entropy_at_298_K_J_mol_K": -36.5, "ωB97M-V_reaction_free_energy_at_1_bar_kJ_mol": {"100 °C": -10.4, "200 °C": -5.8, "300 °C": -1.0, "400 °C": 3.9}, "run_times": ["search over shapes, conformers and spins, with the learned potential OrbMol-v2, 3 runs (8 to 22 atoms): 12 to 219 s each on 4 vCPUs (AMD EPYC).", "ωB97X-D3(BJ) relaxations and vibrations, and single points in four functionals, in PySCF, 2 runs (13 to 22 atoms): 347 to 4,046 s each on 8 vCPUs (AMD EPYC).", "search over shapes, conformers and spins, with the learned potential OrbMol-v2 (27 atoms): 220 s on 16 vCPUs (AMD EPYC).", "ωB97X-D3(BJ) relaxations and vibrations, and single points in four functionals, in PySCF (27 atoms): 7,899 s on 32 vCPUs (AMD EPYC).", "ωB97X-D3(BJ) relaxations and vibrations, and single points in four functionals, in PySCF (8 atoms): 34 s on 4 vCPUs (AMD EPYC).", "search for a reaction's path, with the learned potential OrbMol-v2, 3 runs (35 atoms): 2,578 to 3,649 s each on 16 vCPUs (AMD EPYC).", "ωB97X-D3(BJ) saddle search and vibrations, and single points in four functionals, in PySCF, 3 runs (35 atoms): 5,027 to 8,138 s each on 32 vCPUs (AMD EPYC).", "ωB97X-D3(BJ) relaxation of a complex, its vibrations, and single points in four functionals, in PySCF (35 atoms): 10,913 s on 32 vCPUs (Intel Xeon)."]}